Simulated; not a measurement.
{"formula": "RbRa2BiO5", "space_group": "Immm", "property": "orbital make-up of the electronic states", "method": {"name": "r²SCAN, with Löwdin's projections of the states", "program": "our DFT code", "known_error": "In our tests on 61 crystals, our DFT code and VASP agreed within 0.05 eV on a centre and 1 point on a share nine times in ten, but another choice of orbitals often changes a share by 10 to 60% of itself, and typically moves a centre by 0.1 eV, or by 0.3 for an early metal's d and 0.7 for a metal's p."}, "notes": ["Our DFT code projects the states on free atoms' orbitals, made orthogonal by Löwdin's method, and our own script averages over energy, so counts and shares are approximate.", "A shell's centre is the mean energy of the middle 80% of its filled states, over all its element's atoms, and its marks are the means around their 10% and 90% points. Its count includes its share of the bonds, so a formally empty shell has one too.", "What a shell has below the lowest energy that is counted, as in the 2s bands of N, O and F, is left out, so its count can be short.", "Energies are from the valence-band top, and states are counted down to −12 eV, or −17 for Rb 4p and Bi 6s. A shell may have gaps between its marks, so its centre is a mean and needn't be a level. Weight in a distant band can pull a mark far out, and the centre too.", "The shares of the highest filled and the lowest empty state are means over any states that are degenerate with them. Those within 0.3 eV can differ, since a flatter band nearby can outweigh that state.", "The rest of the states lies in shells that aren't named, such as most elements' outer s, or in no orbital, as between the atoms. Most metals' empty p shells aren't projected on, so their neighbours' counts and shares take in part of that weight.", "The empty d shell of Ra is projected on for the shares, and not for the counts.", "The d shell of Ra is wide enough to take in part of the neighbours' states, so its weight in the filled states can be too high.", "These states are calculated without spin–orbit coupling, which would split Bi 6p and Rb 4p.", "The remaining notes are on the crystal's structure and ground state.", "Nearly all the compounds of Ra from which the hull is built are copies of like elements' compounds, so a missing competing phase is likelier than usual.", "The gap in r²SCAN is typically 20 to 30% too narrow, by our tests."], "structure": {"cell": {"a": 4.338, "b": 6.681, "c": 12.476}, "sites": [["Rb", "2a", 0, 0, 0], ["Ra", "4j", 0.5, 0, 0.2758], ["Bi", "2c", 0.5, 0.5, 0], ["O", "2d", 0.5, 0, 0.5], ["O", "8l", 0, 0.2147, 0.375]], "relaxed_in": "r²SCAN", "starting_structure": "a guess, made by putting other elements into another crystal's structure, with its cell estimated from like compounds, by learned potentials and a fit to DFT's volumes"}, "values": {"filled_shells": {"Rb 4p": {"electrons_per_atom": 6.0, "centre_eV": -9.85, "lower_mark_eV": -10.1, "upper_mark_eV": -9.6}, "Bi 6s": {"electrons_per_atom": 1.0, "centre_eV": -8.25, "lower_mark_eV": -9.8, "upper_mark_eV": -6.8}, "Bi 6p": {"electrons_per_atom": 1.1, "centre_eV": -3.27, "lower_mark_eV": -5.9, "upper_mark_eV": -2.2}, "O 2p": {"electrons_per_atom": 5.2, "centre_eV": -1.22, "lower_mark_eV": -4.1, "upper_mark_eV": -0.3}}, "shares_within_0.3_eV_of_the_valence_band_top_percent": {"O 2p": 94, "Ra 6d": 2, "the rest": 4}, "shares_within_0.3_eV_of_the_conduction_band_bottom_percent": {"O 2p": 49, "Bi 6s": 19, "Ra 6d": 5, "the rest": 27}, "shares_of_the_highest_filled_state_percent": {"O 2p": 96, "the rest": 3}, "shares_of_the_lowest_empty_state_percent": {"O 2p": 43, "Bi 6s": 16, "Ra 6d": 4, "the rest": 38}}, "ground_state": {"method": "r²SCAN", "program": "our DFT code", "energy_above_hull_meV_per_atom": 0, "magnetic_order": "none"}, "notes_on_the_results": {"notes": ["The highest energy at which Rb 4p holds most of the states is −9.69 eV, with no empty range between that and the next filled states."]}, "run_times": {"this_property": ["Our DFT code, r²SCAN single point with density of states, 2 runs (9 atoms, 6×6×6 k-mesh, 14×14×14 k-mesh for the density of states): 27 to 40 s each on 16 vCPUs.", "Of these, the runs added for the analysis of the shells (methods run: r²SCAN) used 7.2 vCPU-minutes.", "Of these, the runs added for the analysis of the band edges (methods run: r²SCAN) used 11 vCPU-minutes.", "A calculation may also rest on runs that weren't added for it."]}}